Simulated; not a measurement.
{"title": "Ordered monolayers of R–PO(OH)₂ (R = octadecyl) on bare Cu(111)", "method": "Plane-wave PAW DFT in VASP 6.6.1, at 0 K with no vibrations. rev-vdW-DF2 relaxed the structures, and r²SCAN+rVV10, optB88-vdW and BEEF-vdW are single points on those. The three vdW-DFs use VASP's recommended PAW datasets at 500 eV, and r²SCAN+rVV10 harder ones at 600 eV. The single points have real-space projectors, a dipole correction and on a metal a finer mesh of k-points than the relaxations. Smearing is Gaussian, of 0.15 eV on a metal and otherwise 0.03, and energies are extrapolated to none. At each density, rigid molecules with extended chains were packed from random starts, the learned potential PET-MAD-S with D3 relaxed and varied the best of those, and DFT relaxed the lowest few. The free molecule is the lowest of up to four conformers, with its chain extended.", "known_errors": "This kind of calculation missed our marks against measured monolayers, each of which was compared at its measured density, or else at the one with the lowest energy per molecule. For 33 layers the change of work function was off by 0.5 to 0.6 eV (69 to 87%, by the functional), mostly too negative, which is about as poor as guessing one value. Only 8 of those were measured from a clean face, and there rev-vdW-DF2 was off by 0.4 eV (56%). The tilts of 22 were off by 23° (109%), mostly too large. The thicknesses of 13 were off by 18%, and the densities of 18 by 19%, both mostly too small. The energies are unchecked. A second, harder search of 55 random layers found a packing over 0.1 eV lower for 3 of them, by up to 0.3 eV (16%). It moved their changes of work function, which depend strongly on the packing, by about 0.14 eV (12%) on average, and by up to 1.6 eV. Finer k-points moved 16 layers' energies by at most 0.02 eV (0.3% on average). The layer is a perfect crystal with at most three molecules in its cell, on a flat face. So small a cell can space the heads unevenly, which overstates a layer's crowding. A real layer has disordered chains, domains and pinholes, and may rebuild the face, as thiolates do on Cu, Ag and Au by binding adatoms. The search started from the stated form of the head, with acidic protons free to move, so another form may be lower. No barrier to forming the layer, or to its falling apart, was calculated. The energies leave out the entropy that a gas loses on binding, and any solvent, so they don't by themselves say which density forms. ", "face": {"name": "bare Cu(111)", "made": "The slab was cut from the bulk crystal, with 4 atomic layers. The lowest 2 are held at the bulk's places. It keeps the lattice constants of r²SCAN+rVV10, and was relaxed again in each layer's own cell."}, "molecule": {"formula": "C₁₈H₃₉O₃P", "smiles": "OP(=O)(O)CCCCCCCCCCCCCCCCCC", "R": "octadecyl"}, "equation": "R–PO(OH)₂ → RPO₃* + H₂", "notation": "* marks what is on the face, and a negative energy is downhill from the clean face and the gas. A tilt is from the face's normal, and the thickness runs from the clean face's highest atom to each molecule's highest, both other than H, and is averaged over the cell's molecules. The change of work function is that of the vacuum level over the face, against that under the slab.", "layers": [{"molecules_per_nm²": 5.21, "area_per_molecule_Å²": 19.2, "molecules_in_the_cell": 2, "k_points": "5×10", "energy_of_the_equation_per_molecule_eV": {"rev-vdW-DF2": -1.8, "r²SCAN+rVV10": -2.17, "optB88-vdW": -2.65, "BEEF-vdW": -0.96}, "energy_per_area_in_rev-vdW-DF2_eV_per_nm²": -9.4, "change_of_work_function_eV": {"rev-vdW-DF2": -0.59, "r²SCAN+rVV10": -0.59, "optB88-vdW": -0.54, "BEEF-vdW": -0.36}, "work_function_of_the_clean_slab_eV": {"rev-vdW-DF2": 5.08, "r²SCAN+rVV10": 4.95, "optB88-vdW": 5.1, "BEEF-vdW": 4.99}, "tilt_of_each_tail_degrees": [26, 25], "thickness_Å": 23.5, "gauche_bonds_within_the_cell's_tails": 0, "each_molecule's_bonds_to_the_face_Å": ["O–Cu 1.86, O–Cu 1.99, O–Cu 2.02, O–Cu 2.02", "O–Cu 1.90, O–Cu 1.97, O–Cu 1.98, O–Cu 2.03, O–Cu 2.09"], "packings_relaxed_with_the_potential": 80, "DFT's_other_packings_above_it_eV_per_molecule": [0.07, 0.14, 0.24], "doubts": ["Some of these results are doubtful; see the notes after them."], "notes_on_the_results": {"doubts": ["The molecules have pulled 1 Cu a cell out of the face, so they may go on to etch it."]}}, {"molecules_per_nm²": 4.55, "area_per_molecule_Å²": 22.0, "molecules_in_the_cell": 1, "k_points": "9×9", "energy_of_the_equation_per_molecule_eV": {"rev-vdW-DF2": -2.07, "r²SCAN+rVV10": -2.41, "optB88-vdW": -2.89, "BEEF-vdW": -1.32}, "energy_per_area_in_rev-vdW-DF2_eV_per_nm²": -9.4, "change_of_work_function_eV": {"rev-vdW-DF2": -1.16, "r²SCAN+rVV10": -1.15, "optB88-vdW": -1.07, "BEEF-vdW": -0.92}, "work_function_of_the_clean_slab_eV": {"rev-vdW-DF2": 5.08, "r²SCAN+rVV10": 4.96, "optB88-vdW": 5.07, "BEEF-vdW": 4.98}, "tilt_of_each_tail_degrees": [39], "thickness_Å": 20.9, "gauche_bonds_within_the_cell's_tails": 0, "each_molecule's_bonds_to_the_face_Å": ["O–Cu 2.03, O–Cu 2.06, O–Cu 2.09, O–Cu 2.12, O–Cu 2.14, O–Cu 2.16"], "packings_relaxed_with_the_potential": 80, "DFT's_other_packings_above_it_eV_per_molecule": [0.15]}, {"molecules_per_nm²": 3.64, "area_per_molecule_Å²": 27.4, "molecules_in_the_cell": 1, "k_points": "7×10", "energy_of_the_equation_per_molecule_eV": {"rev-vdW-DF2": -1.67, "r²SCAN+rVV10": -2.03, "optB88-vdW": -2.41, "BEEF-vdW": -0.96}, "energy_per_area_in_rev-vdW-DF2_eV_per_nm²": -6.1, "change_of_work_function_eV": {"rev-vdW-DF2": -0.79, "r²SCAN+rVV10": -0.79, "optB88-vdW": -0.75, "BEEF-vdW": -0.59}, "work_function_of_the_clean_slab_eV": {"rev-vdW-DF2": 5.07, "r²SCAN+rVV10": 4.95, "optB88-vdW": 5.1, "BEEF-vdW": 4.98}, "tilt_of_each_tail_degrees": [51], "thickness_Å": 17.4, "gauche_bonds_within_the_cell's_tails": 0, "each_molecule's_bonds_to_the_face_Å": ["O–Cu 2.00, O–Cu 2.05, O–Cu 2.09, O–Cu 2.13, O–Cu 2.15"], "packings_relaxed_with_the_potential": 80, "DFT's_other_packings_above_it_eV_per_molecule": [0.13, 0.32]}], "between_the_densities": {"molecules_per_nm²_with_the_lowest_energy_per_molecule": {"rev-vdW-DF2": 4.55, "r²SCAN+rVV10": 4.55, "optB88-vdW": 4.55, "BEEF-vdW": 4.55}, "one_density_is_within_0.05_eV_of_the_lowest_in_every_method": true, "energy_of_each_added_molecule_eV": {"from 3.64 to 4.55 per nm²": {"rev-vdW-DF2": -3.7, "r²SCAN+rVV10": -4.0, "optB88-vdW": -4.8, "BEEF-vdW": -2.8}, "from 4.55 to 5.21 per nm²": {"rev-vdW-DF2": 0.0, "r²SCAN+rVV10": -0.5, "optB88-vdW": -1.0, "BEEF-vdW": 1.6}}, "note": "An added molecule's energy is a small difference between two layers, which magnifies their errors several times."}, "structure_of_one_layer": {"molecules_per_nm²": 4.55, "cell_Å": [[5.035, 0.0, 0.0], [2.518, 4.36, 0.0], [0.0, 0.0, 54.0]], "atoms_Å": ["Cu 3.78 3.63 1.00 held", "Cu 5.04 2.91 3.06 held", "Cu 6.27 2.20 5.18", "Cu 2.46 1.49 7.18", "Cu 2.52 1.45 1.00 held", "Cu 3.78 0.73 3.06 held", "Cu 5.03 -0.02 5.16", "Cu 3.82 3.64 7.14", "Cu 6.29 3.63 1.00 held", "Cu 2.52 2.91 3.06 held", "Cu 3.77 2.18 5.12", "Cu 5.01 1.37 7.16", "Cu 5.04 1.45 1.00 held", "Cu 1.26 0.73 3.06 held", "Cu 2.54 0.02 5.17", "Cu 6.30 3.62 7.94", "O 7.03 -3.47 9.11", "P 6.30 -2.19 9.60", "O 4.81 -2.20 9.16", "O 7.01 -0.91 9.04", "C 6.44 -2.10 11.39", "C 5.96 -0.78 11.99", "C 6.48 -0.58 13.41", "C 6.09 0.75 14.05", "C 6.71 0.97 15.42", "C 6.33 2.31 16.06", "C 7.00 2.54 17.41", "C 6.63 3.88 18.05", "C 7.32 4.13 19.39", "C 6.94 5.47 20.02", "C 7.64 5.71 21.36", "C 7.27 7.05 22.01", "C 7.97 7.29 23.34", "C 7.60 8.62 24.00", "C 8.29 8.83 25.34", "C 7.92 10.15 26.02", "C 8.60 10.35 27.38", "C 8.21 11.67 28.05", "H 7.52 -2.23 11.58", "H 5.93 -2.97 11.83", "H 6.29 0.06 11.34", "H 4.85 -0.74 11.97", "H 6.15 -1.42 14.06", "H 7.59 -0.65 13.39", "H 4.98 0.81 14.12", "H 6.39 1.58 13.38", "H 6.42 0.14 16.10", "H 7.81 0.91 15.33", "H 5.23 2.36 16.17", "H 6.60 3.13 15.37", "H 8.10 2.49 17.29", "H 6.74 1.72 18.10", "H 6.88 4.70 17.35", "H 5.53 3.93 18.18", "H 8.41 4.08 19.25", "H 7.07 3.31 20.09", "H 5.85 5.51 20.17", "H 7.19 6.29 19.33", "H 8.74 5.66 21.22", "H 7.39 4.89 22.06", "H 6.18 7.10 22.15", "H 7.52 7.87 21.31", "H 9.07 7.24 23.20", "H 7.72 6.46 24.04", "H 6.50 8.66 24.14", "H 7.85 9.45 23.31", "H 8.04 8.00 26.02", "H 9.39 8.79 25.21", "H 6.82 10.21 26.15", "H 8.18 11.00 25.35", "H 8.33 9.50 28.04", "H 9.69 10.31 27.25", "H 8.72 11.79 29.02", "H 8.48 12.53 27.42", "H 7.13 11.72 28.23"]}, "run_times": ["rev-vdW-DF2 relaxation of a molecule in VASP, with the learned potential PET-MAD-S choosing the steps, 3 runs (61 atoms): 573 to 789 s each on 32 vCPUs (AMD EPYC).", "single points of a molecule in VASP, in rev-vdW-DF2, optB88-vdW, BEEF-vdW (61 atoms): 480 s on 32 vCPUs (AMD EPYC).", "single points of a molecule in VASP, in r²SCAN+rVV10 (61 atoms): 666 s on 32 vCPUs (Intel Xeon).", "rev-vdW-DF2 relaxation of a molecule in VASP, with the learned potential PET-MAD-S choosing the steps (2 atoms): 160 s on 8 vCPUs (AMD EPYC).", "single points of a molecule in VASP, in rev-vdW-DF2, optB88-vdW, BEEF-vdW (2 atoms): 206 s on 8 vCPUs (AMD EPYC).", "single points of a molecule in VASP, in r²SCAN+rVV10 (2 atoms): 183 s on 8 vCPUs (AMD EPYC).", "search over packings with the learned potential PET-MAD-S and D3, 2 runs (146 atoms): 797 to 1,275 s each on 32 vCPUs (AMD EPYC).", "rev-vdW-DF2 relaxation in VASP, with the learned potential PET-MAD-S choosing the steps, 9 runs (75 to 146 atoms): 2,932 to 23,327 s each on 32 vCPUs (AMD EPYC).", "rev-vdW-DF2 relaxation in VASP, with the learned potential PET-MAD-S choosing the steps, 6 runs (16 to 28 atoms): 889 to 3,188 s each on 16 vCPUs (AMD EPYC).", "single points in VASP, in rev-vdW-DF2, optB88-vdW, BEEF-vdW, 3 runs (75 to 146 atoms): 2,921 to 4,853 s each on 32 vCPUs (AMD EPYC, Intel Xeon).", "single points in VASP, in r²SCAN+rVV10, 6 runs (16 to 146 atoms): 1,136 to 6,648 s each on 32 vCPUs (AMD EPYC).", "single points in VASP, in rev-vdW-DF2, with spin, 3 runs (75 to 146 atoms): 1,250 to 3,364 s each on 32 vCPUs (AMD EPYC).", "single points in VASP, in rev-vdW-DF2, optB88-vdW, BEEF-vdW, 3 runs (16 to 28 atoms): 1,246 to 3,393 s each on 16 vCPUs (AMD EPYC, Intel Xeon).", "search over packings with the learned potential PET-MAD-S and D3, 2 runs (75 to 79 atoms): 441 s each on 16 vCPUs (AMD EPYC)."]}